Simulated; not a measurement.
{"material": "P4mm BaTiO₃(110) on Fm-3m CaF₂(110)", "family": "junctions of semiconductors and insulators", "design": {"substrate": "CaF2", "film": "BaTiO3", "fit": 1}, "method": "One abrupt interface between two stoichiometric slabs in vacuum, at 0 K, with the film strained to the substrate. Indices are on the axes of each space group's standard setting. Each crystal was relaxed beforehand in r²SCAN+rVV10 in VASP. The learned potential PET-MAD ranked its faces and endings, and with D3 chose the arrangement, and but for magnetic metals and some other magnets set the film's thinning and inner displacements and each slab's far face, which DFT holds as they are. r²SCAN+rVV10 in our DFT code (PAW, 480 eV, dipole correction) relaxed up to 6 Å on each side of the interface, and the same atoms of each slab alone, for up to three pairs of endings. The values are those of the pair with the highest work of separation less the cost of its two cuts, which is the potential's less what the bare slabs gain in DFT. Band edges are those of the unstrained bulk crystals in HSE06, plus any spin–orbit shift from r²SCAN in VASP, lined up by the atoms' potentials in each slab's middle, and followed to the interface along any field there.", "check_against_measurements": {"summary": "The valence offsets were compared with published measurements on 103 pairs, whatever face was measured, and the conduction offsets on 40, many of them derived from measured gaps. They were 0.91 and 0.93 eV off (root mean square). Half of the valence offsets were within 0.38 eV, but 19 missed by over 1 eV, and the worst by 3.9 eV. Sorted afterwards, those with a face that is said to be made neutral by a partly filled plane, or with a warning of a field, did no better than predicting no change, and those with a gap of over 6 eV were about 1.2 eV off. The work and the dipole are unchecked. About a fifth of the library was added after this comparison: most of its magnets, ordered alloys and semimetals, every crystal of over 24 atoms, and those with Pr, Nd or a noble gas.", "properties": {"valence offset": {"bar": "missed, with a mean error in a change of 0.92 eV, against a bar of 0.35 and 1.76 for predicting no change", "least_change_taken_as_resolved": "0.95 eV"}, "conduction offset": {"bar": "missed, with a mean error in a change of 0.70 eV, against a bar of 0.35 and 1.42 for predicting no change", "least_change_taken_as_resolved": "0.95 eV"}}}, "known_limit": "Our DFT code often warns that a k-mesh, which is shifted off Γ, lacks the crystal's symmetry. For 107 bulk crystals with that warning, the HSE06 gaps were within 0.1 eV of VASP's. Its effect on the slabs is untested.", "warnings": ["Nothing tests how far the two crystals would react in time, or whether this interface could be grown. Other faces, endings or oxygen contents can give very different values."], "caution": "Some of these results are doubtful; see the notes after them.", "substrate": {"formula": "CaF2", "space_group": "Fm-3m", "lattice_lengths_A": [5.427, 5.427, 5.427], "face": "(110)", "cells_in_the_ending": 1, "outer_planes_before_relaxing": "CaF₂, CaF₂ at 1.9 Å", "on_the_relaxed_bare_face": "each element's outermost atom lies at a depth of 0.0 Å for F and 0.2 Å for Ca", "hse06_gap_eV": 9.49, "r2scan_rvv10_gap_without_spin_orbit_coupling_eV": 7.94, "spin_orbit_coupling_included": false, "bare_ionisation_energy_eV": 8.77, "bare_electron_affinity_eV": -0.72}, "film": {"formula": "BaTiO3", "space_group": "P4mm", "lattice_lengths_A": [3.976, 3.976, 4.038], "face": "(110)", "cells_in_the_ending": 1, "outer_planes_before_relaxing": "O, BaTiO at 1.4 Å, O₂ at 2.8 Å (the cut goes through a plane of O₂, and leaves it partly filled, with O)", "on_the_relaxed_bare_face": "each element's outermost atom lies at a depth of 0.0 Å for O, 1.1 Å for Ba and 1.3 Å for Ti", "note": "The lattice lengths are the unstrained crystal's, and the bare levels the strained film's.", "hse06_gap_eV": 3.28, "r2scan_rvv10_gap_without_spin_orbit_coupling_eV": 2.21, "spin_orbit_coupling_included": true, "bare_ionisation_energy_eV": 7.08, "bare_electron_affinity_eV": 3.8}, "fit": "1 cell of BaTiO₃(110) on 1 of CaF₂(110), with [001] along [1-10], in 20.8 Å² and 65 atoms; the film is strained by −3.5% and −5.0% in the plane and +2.8% along its normal", "values": {"valence_offset_eV": 3.11, "conduction_offset_eV": -3.1, "work_of_separation_J_per_m2": 1.14, "shortest_distance_across_A": 2.24, "interface_dipole_eV": 1.42, "alignment": "straddling (type I), with the lower conduction edge in BaTiO₃ and the higher valence edge in BaTiO₃"}, "standard_errors": {}, "definitions": {"valence_offset_eV": "The film's valence edge less the substrate's.", "conduction_offset_eV": "The film's conduction edge less the substrate's.", "work_of_separation_J_per_m2": "The energy to part the interface into two relaxed slabs, with the film still strained.", "shortest_distance_across_A": "The shortest distance between an atom of the substrate and one of the film.", "interface_dipole_eV": "How far joining raises the film's levels against the substrate's, from where a common vacuum level puts them."}, "search": ["the learned potential PET-MAD, with D3's dispersion, relaxed 32 placings, and has a work of separation of 1.30 J/m² for this one", "CaF₂ ends, before relaxing and in one cell of its face, in CaF₂, CaF₂ at 1.9 Å", "BaTiO₃ ends, before relaxing and in one cell of its face, in O, BaTiO at 1.4 Å, O₂ at 2.8 Å (the cut goes through a plane of O₂, and leaves it partly filled, with O)"], "other_endings": [], "bonding": "shortest distance across 2.24 Å (O–Ca, the film's atom first); contacts within 1.17 times their covalent radii and 0.7 Å of both atoms' shortest: O–Ca 4.8 per nm² at 2.24 Å, Ba–F 9.6 per nm² at 2.82–2.89 Å", "structure": {"cell_A": [[3.837, 0.0, 0.0], [0.0, 5.427, 0.0], [0.0, 0.0, 53.76]], "symbols": "Ca F F Ca F F Ca F F Ca F F Ca F F Ca F F Ca F F Ca F F Ca F F Ca F F O Ba Ti O O O Ba Ti O O O Ba Ti O O O Ba Ti O O O Ba Ti O O O Ba Ti O O O Ba Ti O O", "substrate_atoms": 30, "positions_from_the_learned_potential_A": [[1.92, 2.71, 7.48], [0.0, 4.0, 7.3], [0.0, 1.43, 7.29], [0.0, 5.43, 9.15], [1.92, 1.35, 9.26], [1.92, 4.08, 9.26], [1.92, 2.71, 11.17], [0.0, 4.07, 11.14], [0.0, 1.35, 11.14], [0.0, 0.0, 13.07], [1.92, 1.36, 13.07], [1.92, 4.07, 13.07], [1.92, 2.71, 14.99], [0.0, 4.07, 14.99], [0.0, 1.36, 14.99], [0.0, 0.0, 16.91], [1.92, 1.36, 16.91], [1.92, 4.07, 16.91], [1.92, 2.71, 18.82], [0.0, 4.07, 18.82], [0.0, 1.36, 18.82], [0.0, 0.01, 20.71], [1.92, 1.36, 20.76], [1.92, 4.08, 20.78], [1.92, 2.71, 22.69], [3.84, 4.05, 22.71], [0.0, 1.36, 22.64], [3.84, 0.03, 24.49], [1.92, 1.34, 24.54], [1.92, 4.04, 24.83], [3.84, 1.06, 46.47], [1.92, 2.41, 45.42], [3.83, 5.31, 45.16], [1.92, 4.96, 45.3], [3.84, 3.68, 43.81], [3.83, 1.03, 43.77], [1.91, 5.14, 42.32], [3.83, 2.48, 42.36], [1.92, 2.39, 42.36], [3.84, 1.04, 40.91], [3.84, 3.75, 40.91], [1.91, 2.4, 39.46], [3.81, 5.11, 39.46], [1.92, 5.11, 39.46], [3.84, 3.75, 38.02], [3.84, 1.04, 38.02], [1.91, 5.11, 36.57], [3.81, 2.39, 36.57], [1.92, 2.4, 36.57], [3.84, 1.04, 35.13], [3.84, 3.75, 35.13], [1.91, 2.4, 33.68], [3.81, 5.11, 33.68], [1.92, 5.11, 33.68], [3.84, 3.75, 32.23], [3.84, 1.01, 32.28], [1.91, 5.12, 30.86], [3.82, 2.46, 30.76], [1.92, 2.37, 30.86], [3.83, 0.99, 29.43], [0.0, 3.62, 29.3], [1.92, 2.38, 27.06], [3.83, 5.21, 28.14], [1.92, 4.92, 27.96], [0.0, 0.8, 26.61]], "relaxed_positions_A": [[1.92, 2.71, 7.48], [0.0, 4.0, 7.3], [0.0, 1.43, 7.29], [0.0, 5.43, 9.15], [1.92, 1.35, 9.26], [1.92, 4.08, 9.26], [1.92, 2.71, 11.17], [0.0, 4.07, 11.14], [0.0, 1.35, 11.14], [0.0, 0.0, 13.07], [1.92, 1.36, 13.07], [1.92, 4.07, 13.07], [1.92, 2.71, 14.99], [0.0, 4.07, 14.99], [0.0, 1.36, 14.99], [0.0, 0.0, 16.91], [1.92, 1.36, 16.91], [1.92, 4.07, 16.91], [1.92, 2.71, 18.82], [0.0, 4.07, 18.82], [0.0, 1.36, 18.82], [-0.0, 0.01, 20.73], [1.92, 1.36, 20.74], [1.92, 4.08, 20.76], [1.92, 2.72, 22.7], [3.84, 4.07, 22.67], [-0.0, 1.38, 22.61], [3.84, 0.03, 24.48], [1.92, 1.32, 24.49], [1.92, 4.02, 24.78], [3.84, 1.05, 46.45], [1.92, 2.39, 45.4], [3.83, 5.3, 45.15], [1.92, 4.94, 45.28], [3.84, 3.67, 43.8], [3.83, 1.02, 43.75], [1.91, 5.13, 42.31], [3.83, 2.47, 42.35], [1.92, 2.38, 42.34], [3.84, 1.03, 40.9], [3.84, 3.74, 40.89], [1.91, 2.38, 39.45], [3.81, 5.09, 39.45], [1.93, 5.1, 39.45], [3.84, 3.74, 38.01], [3.84, 1.03, 38.0], [1.91, 5.1, 36.56], [3.81, 2.38, 36.56], [1.93, 2.39, 36.56], [3.84, 1.03, 35.12], [3.84, 3.74, 35.11], [1.91, 2.38, 33.67], [3.81, 5.09, 33.67], [1.93, 5.1, 33.67], [3.84, 3.73, 32.2], [3.84, 0.99, 32.24], [1.91, 5.09, 30.83], [3.82, 2.43, 30.76], [1.92, 2.36, 30.83], [3.83, 0.97, 29.39], [-0.0, 3.59, 29.26], [1.92, 2.34, 27.13], [3.83, 5.18, 28.12], [1.92, 4.91, 27.92], [-0.0, 0.8, 26.59]], "largest_force_eV_per_A": 0.032}, "notes_on_the_results": {"warnings": ["In the slab of BaTiO₃, the elements' potentials have shifted from the bulk's by amounts that differ by 0.33 eV, and their mean places its edges.", "BaTiO₃'s bare levels, and so the dipole, are those of its partly filled plane, and may be far from a real surface's. So may the line-up, where the crystals hardly bond."]}, "run_times": ["structure search with the learned potential PET-MAD and D3 (65 atoms): 126 s on 16 vCPUs (Intel Xeon).", "r²SCAN+rVV10 potentials and edges of a bulk crystal in our DFT code, 2 runs (3 to 5 atoms): 7 to 9 s each on 16 vCPUs (Intel Xeon).", "HSE06 band edges of a bulk crystal in our DFT code, 2 runs (3 to 5 atoms): 5 to 14 s each on 16 vCPUs (Intel Xeon).", "r²SCAN+rVV10 relaxation of a slab in our DFT code, 3 runs (30 to 65 atoms): 21 to 130 s each on 16 vCPUs (AMD EPYC).", "r²SCAN+rVV10 single point of a slab in our DFT code, 3 runs (30 to 65 atoms): 12 to 59 s each on 16 vCPUs (AMD EPYC)."]}